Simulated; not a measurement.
{"material": "P-62m TaN(10-11) on P-4m2 Si₃Ge(112) [diamond structure (110)]", "family": "metals on semiconductors and insulators", "design": {"substrate": "Si3Ge", "film": "TaN", "fit": 1}, "method": "One abrupt interface between two stoichiometric slabs in vacuum, at 0 K, with the film strained to the substrate. Indices are on the axes of each space group's standard setting. Each crystal was relaxed beforehand in r²SCAN+rVV10 in VASP. The learned potential PET-MAD ranked its faces and endings, and with D3 chose the arrangement, and but for magnetic metals and some other magnets set the film's thinning and inner displacements and each slab's far face, which DFT holds as they are. r²SCAN+rVV10 in our DFT code (PAW, 480 eV, dipole correction) relaxed up to 6 Å on each side of the interface, and the same atoms of each slab alone, for up to three pairs of endings. The values are those of the pair with the highest work of separation less the cost of its two cuts, which is the potential's less what the bare slabs gain in DFT. Band edges are those of the unstrained bulk crystals in HSE06, plus any spin–orbit shift from r²SCAN in VASP, lined up by the atoms' potentials in each slab's middle, and followed to the interface along any field there.", "check_against_measurements": {"summary": "The barriers were compared with published measurements on 249 pairs, whatever face was measured and with a pair's two barriers related by its measured gap, and were 0.45 eV off for electrons and 0.53 for holes (root mean square), with the largest misses on wide gaps. Their differences between two substrates under one metal beat predicting none, though for electrons only narrowly without the gaps of over 5 eV, but those between two metals on one substrate didn't: they were 0.44 eV off against 0.38, though 70% of those measured at 0.2 eV or more had the right sign. The works were compared with those of 62 pairs, mostly from liquid drops on ceramics or glass and then raised by 28% (the median by which the solid metals' calculated surface energies exceed their liquids' measured surface tensions), and were 0.76 J/m² too high on average, most of all on nitrides, SiC and diamond, and their differences were worse than predicting none (1.04 against 0.54 J/m²). The dipole is unchecked. Where two metals' barriers were calculated to differ by 0.65 eV or more, the measured difference was typically a third of that, so a ranking of metals is the calculation's, and may not hold in real contacts. The 25 electron barriers that were calculated at 0.6 eV or less, with 1.5 eV or more for holes, were 0.5 eV too low on average. About a fifth of the library was added after this comparison: most of its magnets, ordered alloys and semimetals, every crystal of over 24 atoms, and those with Pr, Nd or a noble gas. Eleven electron barriers with those metals, seven of them Cr's, were then 0.77 eV off, or 0.43 without Cr on BN, which was 2.2 eV too low. Three more were stopped unfinished.", "properties": {"electron barrier": {"bar": "missed, with an error in a change of substrate of 0.63 eV, against a bar of 0.40 and 1.31 for predicting no change", "least_change_taken_as_resolved": "0.65 eV"}, "hole barrier": {"bar": "missed, with an error in a change of substrate of 0.80 eV, against a bar of 0.40 and 1.71 for predicting no change", "least_change_taken_as_resolved": "0.8 eV"}}, "failed": {"a barrier's change between two metals on one substrate": "an error of 0.44 eV, against a bar of 0.40 and 0.38 for predicting no change", "work of separation": "an error in a change of 1.04 J/m², against a bar of 0.45 and 0.54 for predicting no change"}}, "known_limit": "Against measurements of liquid metals on crystals with a gap, this method's works of separation did worse than predicting no change. They are those of ideal, clean faces, and can be many times the measured ones, above all on diamond, SiC and nitrides.", "warnings": ["Si₃Ge is a small ordered cell, which stands for a crystal whose mixed atoms are usually disordered. Its gap and band edges may differ from a random one's by a few tenths of an eV.", "Nothing tests how far the two crystals would react in time, or whether this interface could be grown. Other faces, endings or oxygen contents can give very different values."], "caution": "Some of these results are doubtful; see the notes after them.", "substrate": {"formula": "Si3Ge", "space_group": "P-4m2", "lattice_lengths_A": [3.868, 3.868, 5.496], "face": "(112)", "cells_in_the_ending": 1, "outer_planes_before_relaxing": "Si₃Ge, Si₃Ge at 2.0 Å", "on_the_relaxed_bare_face": "each element's outermost atom lies at a depth of 0.0 Å for Ge and 0.2 Å for Si", "hse06_gap_eV": 0.82, "r2scan_rvv10_gap_without_spin_orbit_coupling_eV": 0.47, "spin_orbit_coupling_included": true, "bare_ionisation_energy_eV": 5.29, "bare_electron_affinity_eV": 4.47}, "film": {"formula": "TaN", "space_group": "P-62m", "lattice_lengths_A": [5.193, 5.193, 2.905], "face": "(10-11)", "cells_in_the_ending": 1, "outer_planes_before_relaxing": "N, Ta at 0.6 Å, TaN at 1.0 Å, Ta at 1.4 Å", "on_the_relaxed_bare_face": "each element's outermost atom lies at a depth of 0.0 Å for N and 0.6 Å for Ta", "note": "The lattice lengths are the unstrained crystal's, and the bare levels the strained film's.", "bare_work_function_eV": 4.06}, "fit": "3 cells of TaN(10-11) on 2 of Si₃Ge(112), with [01-1-1] along [20-1], in 84.8 Å² and 194 atoms; the film is strained by +2.2% and −0.4% in the plane and −0.3% along its normal", "values": {"electron_barrier_eV": 0.28, "hole_barrier_eV": 0.55, "work_of_separation_J_per_m2": 2.57, "shortest_distance_across_A": 1.77, "interface_dipole_eV": -0.68}, "standard_errors": {}, "definitions": {"electron_barrier_eV": "The substrate's conduction edge less the Fermi level.", "hole_barrier_eV": "The Fermi level less the substrate's valence edge.", "work_of_separation_J_per_m2": "The energy to part the interface into two relaxed slabs, with the film still strained.", "shortest_distance_across_A": "The shortest distance between an atom of the substrate and one of the film.", "interface_dipole_eV": "How far joining raises the film's levels against the substrate's, from where a common vacuum level puts them."}, "search": ["the learned potential PET-MAD, with D3's dispersion, relaxed 32 placings, and has a work of separation of 2.58 J/m² for this one", "Si₃Ge ends, before relaxing and in one cell of its face, in Si₃Ge, Si₃Ge at 2.0 Å", "TaN ends, before relaxing and in one cell of its face, in N, Ta at 0.6 Å, TaN at 1.0 Å, Ta at 1.4 Å", "Si₃Ge's indices are on its ordered cell's axes, and its (112) is the (110) face of its parent diamond structure", "the far face of Si₃Ge, away from the interface, is capped with hydrogen, which the count of atoms includes"], "other_endings": [], "bonding": "shortest distance across 1.77 Å (N–Si, the film's atom first); contacts within 1.17 times their covalent radii and 0.7 Å of both atoms' shortest: N–Si 3.5 per nm² at 1.77–1.81 Å, Ta–Si 8.3 per nm² at 2.50–3.10 Å, Ta–Ge 4.7 per nm² at 2.58–2.97 Å", "structure": {"cell_A": [[5.47, 7.754, 0.0], [-5.47, 7.754, 0.0], [0.0, 0.0, 50.4]], "symbols": "Si Ge Si Si Si Ge Si Si Si Ge Si Si Si Ge Si Si Si Ge Si Si Si Ge Si Si Si Ge Si Si Si Ge Si Si Si Ge Si Si Si Ge Si Si Si Ge Si Si Si Ge Si Si H H H H Si Ge Si Si Si Ge Si Si Si Ge Si Si Si Ge Si Si Si Ge Si Si Si Ge Si Si Si Ge Si Si Si Ge Si Si Si Ge Si Si Si Ge Si Si Si Ge Si Si Si Ge Si Si H H H H N Ta Ta N Ta N N Ta Ta N Ta N N Ta Ta N Ta N N Ta Ta N Ta N N Ta Ta N Ta N N Ta Ta N Ta N N Ta Ta N Ta N N Ta Ta N Ta N N Ta Ta N Ta N N Ta Ta N Ta N N Ta Ta N Ta N N Ta Ta N Ta N N Ta Ta N Ta N N Ta Ta N Ta N N Ta Ta N Ta N", "substrate_atoms": 104, "positions_from_the_learned_potential_A": [[1.41, 3.8, 8.65], [2.72, 5.78, 8.67], [-2.75, 9.62, 8.69], [1.35, 7.72, 8.69], [-1.36, 9.61, 10.57], [0.01, 3.82, 10.58], [-0.0, 7.69, 10.6], [-1.37, 13.53, 10.61], [1.37, 7.66, 12.5], [-2.74, 9.63, 12.52], [2.74, 5.75, 12.53], [1.37, 3.84, 12.55], [-1.37, 13.48, 14.44], [0.0, 7.68, 14.46], [0.0, 3.8, 14.46], [-1.37, 9.64, 14.48], [1.37, 3.79, 16.38], [2.74, 5.75, 16.4], [-2.74, 9.63, 16.4], [1.37, 7.71, 16.42], [-1.37, 9.62, 18.32], [-0.0, 3.82, 18.34], [0.0, 7.7, 18.34], [-1.37, 13.54, 18.36], [1.37, 7.69, 20.26], [-2.74, 9.65, 20.28], [2.74, 5.77, 20.28], [1.37, 3.85, 20.3], [-1.37, 13.51, 22.2], [0.0, 7.72, 22.22], [0.0, 3.84, 22.22], [-1.37, 9.68, 22.23], [1.37, 3.83, 24.13], [2.74, 5.79, 24.15], [-2.74, 9.67, 24.15], [1.37, 7.75, 24.17], [-1.32, 9.6, 26.04], [-0.01, 3.87, 26.07], [0.0, 7.66, 26.1], [-1.3, 13.56, 26.05], [1.46, 7.68, 27.95], [-2.76, 9.59, 27.93], [2.87, 5.82, 27.95], [1.53, 3.91, 27.9], [-1.38, 13.25, 29.93], [0.03, 0.35, 30.05], [0.07, 4.0, 29.61], [-1.47, 8.95, 29.81], [0.53, 3.8, 7.44], [3.62, 5.8, 7.43], [-1.89, 9.59, 7.46], [0.48, 7.72, 7.47], [1.41, 11.55, 8.65], [-2.75, 5.78, 8.67], [2.72, 9.62, 8.69], [-4.12, 7.72, 8.69], [4.11, 9.61, 10.57], [0.01, 11.57, 10.58], [-0.0, 15.44, 10.6], [-1.37, 5.77, 10.61], [-4.1, 7.66, 12.5], [2.73, 9.63, 12.52], [-2.73, 5.75, 12.53], [1.37, 11.59, 12.55], [-1.37, 5.72, 14.44], [0.0, 15.44, 14.46], [-0.0, 11.56, 14.46], [4.1, 9.64, 14.48], [1.37, 11.55, 16.38], [-2.74, 5.75, 16.4], [2.74, 9.63, 16.4], [-4.1, 7.71, 16.42], [4.1, 9.62, 18.32], [0.0, 11.58, 18.34], [0.0, 15.45, 18.34], [-1.37, 5.78, 18.36], [-4.1, 7.69, 20.26], [2.74, 9.65, 20.28], [-2.74, 5.77, 20.28], [1.37, 11.61, 20.3], [-1.37, 5.76, 22.2], [0.0, 15.47, 22.22], [0.0, 11.6, 22.22], [4.1, 9.68, 22.23], [1.37, 11.58, 24.13], [-2.74, 5.79, 24.15], [2.74, 9.67, 24.15], [-4.1, 7.75, 24.17], [4.08, 9.67, 26.09], [0.01, 11.59, 26.11], [5.45, 7.75, 26.07], [-1.45, 5.8, 26.21], [-4.22, 7.71, 28.02], [2.65, 9.72, 28.01], [-2.85, 5.78, 28.18], [1.22, 11.6, 28.18], [-1.37, 5.79, 30.05], [0.35, 7.42, 30.0], [-0.05, 11.33, 30.22], [-1.44, 2.28, 29.9], [0.53, 11.55, 7.44], [-1.85, 5.8, 7.43], [3.58, 9.59, 7.46], [-4.99, 7.72, 7.47], [0.98, 3.09, 42.97], [-0.66, 4.03, 42.37], [-2.98, 6.64, 42.09], [-2.76, 8.62, 42.18], [0.66, 6.62, 41.71], [-1.36, 5.69, 41.2], [-0.49, 3.07, 40.61], [-2.36, 4.06, 40.09], [1.05, 4.06, 39.7], [1.03, 6.09, 39.68], [-1.07, 6.64, 39.29], [-2.93, 5.65, 38.73], [-2.08, 8.24, 38.2], [1.52, 6.65, 37.65], [-0.57, 4.05, 37.25], [-0.59, 6.08, 37.24], [-2.66, 6.65, 36.83], [0.93, 3.07, 36.31], [-3.68, 8.24, 35.76], [-0.1, 6.65, 35.17], [-2.17, 4.05, 34.79], [-2.17, 6.08, 34.76], [1.2, 4.07, 34.41], [-0.65, 3.05, 33.9], [0.21, 5.71, 33.23], [-1.78, 6.68, 32.67], [-3.76, 9.26, 32.33], [1.68, 3.46, 32.43], [-0.41, 4.06, 32.04], [-2.21, 8.42, 31.33], [0.98, 13.43, 42.97], [-0.66, 14.37, 42.37], [2.49, 9.22, 42.09], [2.71, 11.21, 42.18], [0.66, 1.45, 41.71], [4.11, 8.27, 41.2], [-0.49, 13.4, 40.61], [3.11, 6.65, 40.09], [-4.42, 6.65, 39.7], [-4.44, 8.68, 39.68], [4.4, 9.23, 39.29], [2.54, 8.23, 38.73], [-2.08, 3.07, 38.2], [-3.95, 9.24, 37.65], [-0.57, 14.39, 37.25], [-0.59, 0.91, 37.24], [2.8, 9.24, 36.85], [0.94, 13.41, 36.31], [1.79, 10.83, 35.77], [-0.08, 1.48, 35.23], [3.29, 6.65, 34.81], [3.29, 8.68, 34.84], [-4.25, 6.64, 34.4], [-0.67, 13.39, 33.93], [0.21, 0.51, 33.35], [3.71, 9.22, 32.83], [1.76, 11.8, 32.28], [-3.83, 6.04, 32.39], [-0.43, 14.41, 32.11], [3.31, 10.72, 31.38], [0.98, 8.26, 42.97], [-0.66, 9.2, 42.37], [2.49, 4.05, 42.09], [2.71, 6.04, 42.18], [0.66, 11.79, 41.71], [-1.36, 10.86, 41.2], [-0.49, 8.23, 40.61], [-2.36, 9.23, 40.09], [1.05, 9.23, 39.7], [1.03, 11.26, 39.68], [-1.07, 11.81, 39.29], [-2.93, 10.82, 38.73], [3.39, 5.65, 38.2], [1.52, 11.82, 37.65], [-0.57, 9.22, 37.25], [-0.59, 11.25, 37.24], [2.8, 4.07, 36.84], [0.92, 8.23, 36.31], [1.78, 5.66, 35.75], [-0.09, 11.82, 35.23], [-2.18, 9.22, 34.78], [-2.19, 11.25, 34.81], [1.2, 9.25, 34.43], [-0.68, 8.24, 33.84], [0.23, 10.9, 33.36], [-1.77, 11.85, 32.81], [1.74, 6.76, 32.32], [1.7, 8.75, 32.46], [-0.35, 9.34, 32.04], [3.23, 5.68, 31.44]], "relaxed_positions_A": [[1.41, 3.8, 8.65], [2.72, 5.78, 8.67], [-2.75, 9.62, 8.69], [1.35, 7.72, 8.69], [-1.36, 9.61, 10.57], [0.01, 3.82, 10.58], [-0.0, 7.69, 10.6], [-1.37, 13.53, 10.61], [1.37, 7.66, 12.5], [-2.74, 9.63, 12.52], [2.74, 5.75, 12.53], [1.37, 3.84, 12.55], [-1.37, 13.48, 14.44], [0.0, 7.68, 14.46], [0.0, 3.8, 14.46], [-1.37, 9.64, 14.48], [1.37, 3.79, 16.38], [2.74, 5.75, 16.4], [-2.74, 9.63, 16.4], [1.37, 7.71, 16.42], [-1.37, 9.62, 18.32], [0.0, 3.82, 18.34], [0.0, 7.7, 18.34], [-1.37, 13.54, 18.36], [1.37, 7.69, 20.26], [-2.74, 9.65, 20.28], [2.74, 5.77, 20.28], [1.37, 3.85, 20.3], [-1.37, 13.51, 22.2], [0.0, 7.72, 22.22], [0.0, 3.84, 22.22], [-1.37, 9.68, 22.23], [1.37, 3.83, 24.13], [2.74, 5.79, 24.15], [-2.74, 9.67, 24.15], [1.37, 7.75, 24.17], [-1.33, 9.62, 26.04], [-0.0, 3.86, 26.07], [-0.01, 7.67, 26.1], [-1.3, 13.56, 26.04], [1.43, 7.68, 27.96], [-2.76, 9.56, 27.94], [2.85, 5.83, 27.94], [1.55, 3.9, 27.89], [-1.39, 13.25, 29.92], [0.04, 0.48, 30.12], [0.07, 4.05, 29.58], [-1.45, 9.01, 29.84], [0.53, 3.8, 7.44], [3.62, 5.8, 7.43], [-1.89, 9.59, 7.46], [0.48, 7.72, 7.47], [1.41, 11.55, 8.65], [-2.75, 5.78, 8.67], [2.72, 9.62, 8.69], [-4.12, 7.72, 8.69], [4.11, 9.61, 10.57], [0.01, 11.57, 10.58], [-0.0, 15.44, 10.6], [-1.37, 5.77, 10.61], [-4.1, 7.66, 12.5], [2.73, 9.63, 12.52], [-2.73, 5.75, 12.53], [1.37, 11.59, 12.55], [-1.37, 5.72, 14.44], [0.0, 15.44, 14.46], [0.0, 11.56, 14.46], [4.1, 9.64, 14.48], [1.37, 11.55, 16.38], [-2.74, 5.75, 16.4], [2.74, 9.63, 16.4], [-4.1, 7.71, 16.42], [4.1, 9.62, 18.32], [0.0, 11.58, 18.34], [0.0, 15.45, 18.34], [-1.37, 5.78, 18.36], [-4.1, 7.69, 20.26], [2.74, 9.65, 20.28], [-2.74, 5.77, 20.28], [1.37, 11.61, 20.3], [-1.37, 5.76, 22.2], [0.0, 15.47, 22.22], [0.0, 11.6, 22.22], [4.1, 9.68, 22.23], [1.37, 11.58, 24.13], [-2.74, 5.79, 24.15], [2.74, 9.67, 24.15], [-4.1, 7.75, 24.17], [4.08, 9.67, 26.09], [0.02, 11.59, 26.11], [5.45, 7.75, 26.07], [-1.45, 5.79, 26.21], [-4.25, 7.71, 28.05], [2.64, 9.71, 28.01], [-2.88, 5.77, 28.18], [1.22, 11.59, 28.18], [-1.4, 5.78, 30.04], [0.34, 7.38, 30.02], [-0.1, 11.33, 30.24], [-1.42, 2.33, 29.86], [0.53, 11.55, 7.44], [-1.85, 5.8, 7.43], [3.58, 9.59, 7.46], [-4.99, 7.72, 7.47], [0.99, 3.1, 42.97], [-0.65, 4.05, 42.36], [-2.97, 6.65, 42.08], [-2.75, 8.64, 42.17], [0.68, 6.64, 41.7], [-1.35, 5.7, 41.19], [-0.48, 3.08, 40.6], [-2.35, 4.08, 40.08], [1.07, 4.08, 39.69], [1.04, 6.11, 39.67], [-1.05, 6.66, 39.28], [-2.92, 5.66, 38.73], [-2.07, 8.25, 38.19], [1.53, 6.67, 37.65], [-0.56, 4.07, 37.24], [-0.58, 6.09, 37.24], [-2.65, 6.66, 36.83], [0.94, 3.07, 36.3], [-3.67, 8.24, 35.76], [-0.1, 6.67, 35.17], [-2.16, 4.07, 34.8], [-2.17, 6.1, 34.78], [1.2, 4.08, 34.4], [-0.65, 3.04, 33.9], [0.19, 5.72, 33.24], [-1.79, 6.7, 32.69], [-3.78, 9.27, 32.35], [1.68, 3.5, 32.45], [-0.41, 4.04, 32.03], [-2.2, 8.42, 31.36], [0.99, 13.44, 42.97], [-0.65, 14.39, 42.36], [2.5, 9.24, 42.08], [2.72, 11.22, 42.17], [0.68, 1.47, 41.7], [4.12, 8.29, 41.19], [-0.48, 13.42, 40.6], [3.13, 6.66, 40.08], [-4.4, 6.66, 39.69], [-4.43, 8.69, 39.67], [4.42, 9.24, 39.28], [2.55, 8.25, 38.73], [-2.07, 3.08, 38.19], [-3.94, 9.25, 37.65], [-0.56, 14.41, 37.24], [-0.58, 0.92, 37.24], [2.82, 9.25, 36.84], [0.95, 13.41, 36.3], [1.8, 10.83, 35.76], [-0.08, 1.48, 35.21], [3.3, 6.65, 34.83], [3.3, 8.69, 34.84], [-4.24, 6.64, 34.41], [-0.66, 13.39, 33.93], [0.21, 0.49, 33.35], [3.76, 9.21, 32.8], [1.75, 11.79, 32.31], [-3.8, 6.06, 32.42], [-0.37, 14.36, 32.08], [3.32, 10.7, 31.4], [0.99, 8.27, 42.97], [-0.65, 9.22, 42.36], [2.5, 4.07, 42.08], [2.72, 6.05, 42.17], [0.68, 11.81, 41.7], [-1.35, 10.87, 41.19], [-0.48, 8.25, 40.6], [-2.35, 9.25, 40.08], [1.07, 9.25, 39.69], [1.04, 11.28, 39.67], [-1.05, 11.83, 39.28], [-2.92, 10.83, 38.73], [3.4, 5.67, 38.19], [1.53, 11.83, 37.65], [-0.56, 9.24, 37.24], [-0.58, 11.26, 37.24], [2.81, 4.08, 36.84], [0.94, 8.23, 36.3], [1.78, 5.66, 35.76], [-0.08, 11.83, 35.23], [-2.17, 9.24, 34.8], [-2.18, 11.28, 34.82], [1.22, 9.25, 34.42], [-0.67, 8.24, 33.85], [0.23, 10.89, 33.38], [-1.75, 11.83, 32.82], [1.76, 6.74, 32.37], [1.74, 8.72, 32.46], [-0.34, 9.36, 32.05], [3.27, 5.67, 31.48]], "largest_force_eV_per_A": 0.061}, "notes_on_the_results": {"warnings": ["Alone, the slab of Si₃Ge has states deep in its gap, as a face that isn't fully reconstructed does. Its bare levels, the dipole and the work may therefore be far from a real surface's, and so may the line-up where the crystals hardly bond."]}, "run_times": ["structure search with the learned potential PET-MAD and D3 (194 atoms): 339 s on 16 vCPUs (Intel Xeon).", "r²SCAN+rVV10 potentials and edges of a bulk crystal in our DFT code (4 atoms): 4 s on 16 vCPUs (AMD EPYC).", "HSE06 band edges of a bulk crystal in our DFT code (4 atoms): 7 s on 16 vCPUs (AMD EPYC).", "r²SCAN+rVV10 relaxation of a slab in our DFT code, 3 runs (90 to 194 atoms): 95 to 277 s each on 16 vCPUs (AMD EPYC, Intel Xeon).", "r²SCAN+rVV10 single point of a slab in our DFT code (194 atoms): 201 s on 60 vCPUs (AMD EPYC).", "r²SCAN+rVV10 single point of a slab in our DFT code, 2 runs (90 to 104 atoms): 57 to 209 s each on 16 vCPUs (Intel Xeon)."]}